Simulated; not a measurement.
{"material": "I4₁/amd HfSiO₄(110) on P2₁2₁2₁ BaGeO₃(001)", "family": "junctions of semiconductors and insulators", "design": {"substrate": "BaGeO3", "film": "HfSiO4", "fit": 1}, "method": "One abrupt interface between two stoichiometric slabs in vacuum, at 0 K, with the film strained to the substrate. Indices are on the axes of each space group's standard setting. Each crystal was relaxed beforehand in r²SCAN+rVV10 in VASP. The learned potential PET-MAD ranked its faces and endings, and with D3 chose the arrangement, and but for magnetic metals and some other magnets set the film's thinning and inner displacements and each slab's far face, which DFT holds as they are. r²SCAN+rVV10 in our DFT code (PAW, 480 eV, dipole correction) relaxed up to 6 Å on each side of the interface, and the same atoms of each slab alone, for up to three pairs of endings. The values are those of the pair with the highest work of separation less the cost of its two cuts, which is the potential's less what the bare slabs gain in DFT. Band edges are those of the unstrained bulk crystals in HSE06, plus any spin–orbit shift from r²SCAN in VASP, lined up by the atoms' potentials in each slab's middle, and followed to the interface along any field there.", "check_against_measurements": {"summary": "The valence offsets were compared with published measurements on 103 pairs, whatever face was measured, and the conduction offsets on 40, many of them derived from measured gaps. They were 0.91 and 0.93 eV off (root mean square). Half of the valence offsets were within 0.38 eV, but 19 missed by over 1 eV, and the worst by 3.9 eV. Sorted afterwards, those with a face that is said to be made neutral by a partly filled plane, or with a warning of a field, did no better than predicting no change, and those with a gap of over 6 eV were about 1.2 eV off. The work and the dipole are unchecked. About a fifth of the library was added after this comparison: most of its magnets, ordered alloys and semimetals, every crystal of over 24 atoms, and those with Pr, Nd or a noble gas.", "properties": {"valence offset": {"bar": "missed, with a mean error in a change of 0.92 eV, against a bar of 0.35 and 1.76 for predicting no change", "least_change_taken_as_resolved": "0.95 eV"}, "conduction offset": {"bar": "missed, with a mean error in a change of 0.70 eV, against a bar of 0.35 and 1.42 for predicting no change", "least_change_taken_as_resolved": "0.95 eV"}}}, "warnings": ["Nothing tests how far the two crystals would react in time, or whether this interface could be grown. Other faces, endings or oxygen contents can give very different values."], "substrate": {"formula": "BaGeO3", "space_group": "P2_12_12_1", "lattice_lengths_A": [4.594, 5.7, 12.793], "face": "(001)", "cells_in_the_ending": 1, "outer_planes_before_relaxing": "O, Ba at 0.5 Å, GeO at 1.2 Å, O at 1.6 Å", "on_the_relaxed_bare_face": "each element's outermost atom lies at a depth of 0.0 Å for O, 0.4 Å for Ba and 1.1 Å for Ge", "hse06_gap_eV": 5.51, "r2scan_rvv10_gap_without_spin_orbit_coupling_eV": 4.32, "spin_orbit_coupling_included": true, "bare_ionisation_energy_eV": 6.62, "bare_electron_affinity_eV": 1.11}, "film": {"formula": "HfSiO4", "space_group": "I4_1/amd", "lattice_lengths_A": [6.557, 6.557, 5.963], "face": "(110)", "cells_in_the_ending": 1, "outer_planes_before_relaxing": "O₂, HfSi at 0.9 Å, O₂ at 1.7 Å, O₂ at 2.3 Å", "on_the_relaxed_bare_face": "each element's outermost atom lies at a depth of 0.0 Å for O, 0.8 Å for Si and 1.1 Å for Hf", "note": "The lattice lengths are the unstrained crystal's, and the bare levels the strained film's.", "hse06_gap_eV": 7.29, "r2scan_rvv10_gap_without_spin_orbit_coupling_eV": 6.06, "spin_orbit_coupling_included": true, "bare_ionisation_energy_eV": 9.6, "bare_electron_affinity_eV": 2.31}, "fit": "2 cells of HfSiO₄(110) on 2 of BaGeO₃(001), with [001] along [010], in 52.4 Å² and 156 atoms; the film is strained by −0.9% and −4.4% in the plane and +2.9% along its normal", "values": {"valence_offset_eV": -0.74, "conduction_offset_eV": 1.05, "work_of_separation_J_per_m2": 0.6, "shortest_distance_across_A": 2.09, "interface_dipole_eV": 2.24, "alignment": "straddling (type I), with the lower conduction edge in BaGeO₃ and the higher valence edge in BaGeO₃"}, "standard_errors": {}, "definitions": {"valence_offset_eV": "The film's valence edge less the substrate's.", "conduction_offset_eV": "The film's conduction edge less the substrate's.", "work_of_separation_J_per_m2": "The energy to part the interface into two relaxed slabs, with the film still strained.", "shortest_distance_across_A": "The shortest distance between an atom of the substrate and one of the film.", "interface_dipole_eV": "How far joining raises the film's levels against the substrate's, from where a common vacuum level puts them."}, "search": ["the learned potential PET-MAD, with D3's dispersion, relaxed 32 placings, and has a work of separation of 0.61 J/m² for this one", "BaGeO₃ ends, before relaxing and in one cell of its face, in O, Ba at 0.5 Å, GeO at 1.2 Å, O at 1.6 Å", "HfSiO₄ ends, before relaxing and in one cell of its face, in O₂, HfSi at 0.9 Å, O₂ at 1.7 Å, O₂ at 2.3 Å"], "other_endings": [], "bonding": "shortest distance across 2.09 Å (Hf–O, the film's atom first); contacts within 1.17 times their covalent radii and 0.7 Å of both atoms' shortest: Hf–O 1.9 per nm² at 2.09 Å, O–Ba 7.6 per nm² at 2.66–3.26 Å, Si–Ba 1.9 per nm² at 3.35 Å", "structure": {"cell_A": [[0.0, 5.7, 0.0], [-9.187, 0.0, 0.0], [0.0, 0.0, 50.4]], "symbols": "O Ba O Ge O O Ge O Ba O O Ba O Ge O O Ge O Ba O O Ba O Ge O O Ge O Ba O O Ba O Ge O O Ge O Ba O O Ba O Ge O O Ge O Ba O O Ba O Ge O O Ge O Ba O O O Hf Si O O O O Hf Si O O O O Hf Si O O O O Hf Si O O O O Hf Si O O O O Hf Si O O O O Hf Si O O O O Hf Si O O O O Hf Si O O O O Hf Si O O O O Hf Si O O O O Hf Si O O O O Hf Si O O O O Hf Si O O O O Hf Si O O O O Hf Si O O", "substrate_atoms": 60, "positions_from_the_learned_potential_A": [[-3.52, 5.24, 6.54], [-1.29, 1.01, 6.94], [-3.52, 2.3, 7.47], [-3.81, 3.98, 7.66], [-1.01, 4.01, 7.99], [-3.31, 4.43, 9.36], [-1.53, 4.56, 9.62], [-1.24, 0.57, 9.71], [-3.6, 1.8, 10.43], [-1.19, 3.5, 10.93], [-3.42, 0.64, 12.8], [-1.04, 4.67, 13.28], [-3.4, 3.45, 13.93], [-3.11, 1.75, 14.08], [-1.32, 1.65, 14.4], [-3.62, 1.2, 15.72], [-0.81, 1.1, 16.04], [-1.1, 5.1, 16.19], [-3.34, 3.88, 16.84], [-1.13, 2.21, 17.32], [-3.34, 4.87, 19.28], [-1.28, 0.93, 19.62], [-3.52, 2.1, 20.37], [-3.76, 3.8, 20.56], [-0.96, 3.68, 21.18], [-3.25, 4.3, 22.25], [-1.51, 4.65, 22.58], [-1.26, 0.62, 22.21], [-3.71, 1.52, 23.12], [-1.08, 4.33, 24.22], [-8.11, 5.24, 6.54], [-5.88, 1.01, 6.94], [-8.11, 2.3, 7.47], [-8.4, 3.98, 7.66], [-5.61, 4.01, 7.99], [-7.91, 4.43, 9.36], [-6.13, 4.56, 9.62], [-5.83, 0.57, 9.71], [-8.19, 1.8, 10.43], [-5.78, 3.5, 10.93], [-8.02, 0.64, 12.8], [-5.63, 4.67, 13.28], [-7.99, 3.45, 13.93], [-7.7, 1.75, 14.08], [-5.92, 1.65, 14.4], [-8.21, 1.2, 15.72], [-5.4, 1.1, 16.04], [-5.69, 5.1, 16.19], [-7.93, 3.88, 16.84], [-5.72, 2.21, 17.32], [-8.24, 4.91, 19.29], [-5.86, 0.9, 19.67], [-8.06, 2.13, 20.31], [-8.44, 3.79, 20.58], [-5.54, 3.93, 20.77], [-7.85, 4.29, 22.2], [-6.06, 4.4, 22.46], [-5.85, 0.41, 22.37], [-8.2, 1.56, 23.07], [-5.65, 3.17, 23.57], [-5.08, 1.24, 43.86], [-8.41, 0.94, 43.86], [-4.45, 5.36, 42.76], [-4.45, 2.51, 43.06], [-3.49, 1.57, 42.08], [-0.82, 0.61, 42.09], [-3.04, 4.97, 41.32], [-1.26, 2.91, 41.32], [-2.15, 1.09, 40.51], [-6.75, 1.09, 40.46], [-1.29, 4.97, 39.6], [-3.01, 2.91, 39.6], [-0.72, 1.49, 38.98], [-3.59, 0.69, 38.98], [-4.45, 2.52, 38.09], [-4.45, 5.37, 38.09], [-8.21, 1.48, 37.19], [-5.28, 0.7, 37.2], [-2.99, 2.12, 36.6], [-1.32, 0.06, 36.6], [-6.75, 1.09, 35.71], [-2.15, 1.09, 35.7], [-1.3, 2.12, 34.82], [-3.0, 0.06, 34.82], [-5.3, 1.48, 34.21], [-8.19, 0.69, 34.21], [-4.45, 5.37, 33.32], [-4.45, 2.52, 33.32], [-3.62, 1.48, 32.42], [-0.69, 0.7, 32.43], [-2.99, 4.97, 31.82], [-1.32, 2.91, 31.83], [-2.15, 1.09, 30.93], [-6.75, 1.09, 30.93], [-1.31, 4.95, 30.03], [-3.04, 2.92, 30.08], [-0.8, 1.47, 29.37], [-3.6, 0.71, 29.45], [-4.39, 2.56, 28.51], [-4.38, 5.36, 28.54], [-8.12, 1.46, 27.82], [-5.22, 0.72, 27.64], [-2.97, 2.08, 27.05], [-1.13, 0.08, 26.85], [-2.01, 3.91, 26.03], [-2.25, 1.0, 26.08], [-1.69, 2.08, 25.02], [-3.17, 5.55, 25.4], [-0.48, 4.09, 43.86], [-3.82, 3.79, 43.86], [-9.04, 2.51, 42.76], [-9.04, 5.36, 43.06], [-8.08, 4.42, 42.08], [-5.41, 3.46, 42.09], [-7.64, 2.12, 41.32], [-5.86, 0.06, 41.32], [-6.75, 3.94, 40.51], [-2.15, 3.94, 40.46], [-5.88, 2.12, 39.6], [-7.61, 0.06, 39.6], [-5.31, 4.34, 38.98], [-8.18, 3.54, 38.98], [-9.04, 5.37, 38.09], [-9.04, 2.52, 38.09], [-3.62, 4.33, 37.19], [-0.69, 3.55, 37.2], [-7.58, 4.97, 36.6], [-5.92, 2.91, 36.6], [-2.15, 3.94, 35.71], [-6.75, 3.94, 35.7], [-5.89, 4.97, 34.82], [-7.6, 2.91, 34.82], [-0.71, 4.33, 34.21], [-3.6, 3.54, 34.21], [-9.04, 2.52, 33.32], [-9.04, 5.37, 33.32], [-8.21, 4.33, 32.42], [-5.28, 3.55, 32.43], [-7.58, 2.12, 31.82], [-5.92, 0.06, 31.83], [-6.75, 3.94, 30.93], [-2.15, 3.94, 30.93], [-5.9, 2.12, 30.02], [-7.63, 0.06, 30.07], [-5.33, 4.35, 29.36], [-8.26, 3.53, 29.49], [-9.05, 5.34, 28.54], [-9.08, 2.51, 28.57], [-3.45, 4.34, 27.74], [-0.66, 3.51, 27.58], [-7.55, 4.87, 27.14], [-5.69, 3.01, 26.77], [-6.75, 1.12, 26.41], [-6.81, 3.95, 25.96], [-6.47, 5.31, 25.07], [-7.67, 2.68, 25.41]], "relaxed_positions_A": [[-3.52, 5.24, 6.54], [-1.29, 1.01, 6.94], [-3.52, 2.3, 7.47], [-3.81, 3.98, 7.66], [-1.01, 4.01, 7.99], [-3.31, 4.43, 9.36], [-1.53, 4.56, 9.62], [-1.24, 0.57, 9.71], [-3.6, 1.8, 10.43], [-1.19, 3.5, 10.93], [-3.42, 0.64, 12.8], [-1.04, 4.67, 13.28], [-3.4, 3.45, 13.93], [-3.11, 1.75, 14.08], [-1.32, 1.65, 14.4], [-3.62, 1.2, 15.72], [-0.81, 1.1, 16.04], [-1.1, 5.1, 16.19], [-3.34, 3.88, 16.84], [-1.13, 2.21, 17.32], [-3.35, 4.88, 19.29], [-1.26, 0.92, 19.6], [-3.51, 2.09, 20.35], [-3.75, 3.78, 20.55], [-0.94, 3.67, 21.17], [-3.24, 4.29, 22.24], [-1.5, 4.64, 22.57], [-1.25, 0.61, 22.2], [-3.69, 1.52, 23.09], [-1.07, 4.34, 24.22], [-8.11, 5.24, 6.54], [-5.88, 1.01, 6.94], [-8.11, 2.3, 7.47], [-8.4, 3.98, 7.66], [-5.61, 4.01, 7.99], [-7.91, 4.43, 9.36], [-6.13, 4.56, 9.62], [-5.83, 0.57, 9.71], [-8.19, 1.8, 10.43], [-5.78, 3.5, 10.93], [-8.02, 0.64, 12.8], [-5.63, 4.67, 13.28], [-7.99, 3.45, 13.93], [-7.7, 1.75, 14.08], [-5.92, 1.65, 14.4], [-8.21, 1.2, 15.72], [-5.4, 1.1, 16.04], [-5.69, 5.1, 16.19], [-7.93, 3.88, 16.84], [-5.72, 2.21, 17.32], [-8.23, 4.9, 19.3], [-5.85, 0.88, 19.66], [-8.05, 2.11, 20.31], [-8.42, 3.77, 20.59], [-5.53, 3.9, 20.79], [-7.83, 4.28, 22.21], [-6.04, 4.39, 22.48], [-5.84, 0.41, 22.37], [-8.19, 1.55, 23.06], [-5.65, 3.17, 23.6], [-5.09, 1.24, 43.85], [-8.42, 0.94, 43.84], [-4.46, 5.37, 42.74], [-4.46, 2.52, 43.05], [-3.5, 1.58, 42.07], [-0.83, 0.61, 42.07], [-3.05, 4.97, 41.3], [-1.27, 2.91, 41.31], [-2.16, 1.09, 40.49], [-6.76, 1.09, 40.44], [-1.3, 4.97, 39.59], [-3.02, 2.91, 39.58], [-0.73, 1.49, 38.97], [-3.6, 0.69, 38.96], [-4.46, 2.52, 38.08], [-4.46, 5.37, 38.08], [-8.22, 1.48, 37.18], [-5.29, 0.7, 37.19], [-3.0, 2.12, 36.58], [-1.33, 0.06, 36.59], [-6.76, 1.09, 35.69], [-2.16, 1.09, 35.69], [-1.31, 2.12, 34.81], [-3.01, 0.06, 34.8], [-5.31, 1.49, 34.19], [-8.2, 0.7, 34.19], [-4.46, 5.37, 33.3], [-4.46, 2.52, 33.31], [-3.63, 1.48, 32.41], [-0.7, 0.7, 32.41], [-3.0, 4.97, 31.81], [-1.33, 2.91, 31.82], [-2.16, 1.09, 30.92], [-6.76, 1.09, 30.92], [-1.31, 4.95, 30.02], [-3.04, 2.92, 30.06], [-0.8, 1.48, 29.37], [-3.61, 0.71, 29.44], [-4.41, 2.56, 28.5], [-4.39, 5.36, 28.53], [-8.13, 1.45, 27.82], [-5.24, 0.72, 27.64], [-2.99, 2.09, 27.04], [-1.15, 0.09, 26.85], [-2.02, 3.9, 26.03], [-2.26, 1.0, 26.07], [-1.69, 2.07, 25.02], [-3.17, 5.55, 25.39], [-0.49, 4.09, 43.85], [-3.83, 3.79, 43.84], [-9.05, 2.52, 42.74], [-9.05, 5.37, 43.05], [-8.09, 4.43, 42.07], [-5.42, 3.46, 42.07], [-7.65, 2.12, 41.3], [-5.87, 0.06, 41.31], [-6.76, 3.94, 40.49], [-2.16, 3.94, 40.44], [-5.89, 2.12, 39.59], [-7.62, 0.06, 39.58], [-5.32, 4.34, 38.97], [-8.19, 3.54, 38.96], [-9.05, 5.37, 38.08], [-9.05, 2.52, 38.08], [-3.63, 4.33, 37.18], [-0.7, 3.55, 37.19], [-7.59, 4.97, 36.58], [-5.93, 2.91, 36.59], [-2.16, 3.94, 35.69], [-6.76, 3.94, 35.69], [-5.9, 4.97, 34.81], [-7.61, 2.91, 34.8], [-0.72, 4.34, 34.19], [-3.61, 3.55, 34.19], [-9.05, 2.52, 33.3], [-9.05, 5.37, 33.31], [-8.22, 4.33, 32.41], [-5.29, 3.55, 32.41], [-7.59, 2.12, 31.81], [-5.93, 0.06, 31.82], [-6.76, 3.94, 30.92], [-2.16, 3.94, 30.92], [-5.91, 2.12, 30.01], [-7.64, 0.05, 30.06], [-5.34, 4.35, 29.35], [-8.27, 3.53, 29.47], [-9.06, 5.34, 28.53], [-9.09, 2.51, 28.56], [-3.47, 4.34, 27.72], [-0.67, 3.51, 27.58], [-7.57, 4.88, 27.11], [-5.71, 3.01, 26.75], [-6.77, 1.11, 26.4], [-6.82, 3.95, 25.94], [-6.49, 5.31, 25.06], [-7.7, 2.68, 25.41]], "largest_force_eV_per_A": 0.068}, "notes_on_the_results": {"warnings": ["In the slab of HfSiO₄, the elements' potentials have shifted from the bulk's by amounts that differ by 0.28 eV, and their mean places its edges."]}, "run_times": ["structure search with the learned potential PET-MAD and D3 (156 atoms): 484 s on 16 vCPUs (AMD EPYC).", "r²SCAN+rVV10 potentials and edges of a bulk crystal in our DFT code, 2 runs (12 to 20 atoms): 7 to 19 s each on 16 vCPUs (AMD EPYC).", "HSE06 band edges of a bulk crystal in our DFT code (20 atoms): 12 s on 60 vCPUs (AMD EPYC).", "HSE06 band edges of a bulk crystal in our DFT code (12 atoms): 29 s on 16 vCPUs (Intel Xeon).", "r²SCAN+rVV10 relaxation of a slab in our DFT code, 3 runs (60 to 156 atoms): 55 to 515 s each on 16 vCPUs (AMD EPYC, Intel Xeon).", "r²SCAN+rVV10 single point of a slab in our DFT code, 3 runs (60 to 156 atoms): 30 to 154 s each on 16 vCPUs (Intel Xeon)."]}